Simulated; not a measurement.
{"property": "local vibrational modes of a defect", "host": "polar orthorhombic HfO₂", "formula": "HfO2", "defect": "Al on a site of Hf paired with N on a site of O", "symbol": "Al_Hf–N_O", "charge": "+3", "space_group_of_the_host": "Pca2_1", "series": ["Local modes of N on a site of O paired with another defect, in polar orthorhombic HfO₂", "Local modes of Al_Hf–N_O in polar orthorhombic HfO₂, by charge", "Local modes of Al_Hf–N_O(+3) across hosts"], "method": "Every value is calculated by DFT, and not measured, in the plane-wave PAW program VASP 6.6.1, and is in the meta-GGA r²SCAN unless it's under another method's name. The cell has 96 sites, on the lattice of r²SCAN in our DFT code, with one mean-value k-point, a cutoff of 500 eV and the PAW files Al, Hf_sv_GW, N_GW_new and O_GW_new. Its charge has a uniform background, and its forces no correction for that. Each run began with a rough one in PBEsol, from neutral atoms, whose mismatch in charge can set off a BRMIX warning there. The form and spin that it starts from were the lowest at this charge in HSE06, in a search of many sites, shapes and spins in our DFT code, on an earlier build, in which this charge is stable for some Fermi levels. That leaves out states whose carrier spreads into the host's bands. Such a search misses a lower form in about 4% of cases. r²SCAN relaxed that start, and moved each light atom (N#2 and Al#1) by ±0.02 Å along three axes. The other force constants began as the perfect supercell's in r²SCAN, with guessed springs for new bonds. Those that a local mode needs were then calculated, by further moves along it, until at least 95% of it lay along calculated moves. That analysis is by our own code. To compare methods, the screened hybrid HSE06 and the GGAs PBEsol and RPBE were each set to relax the defect in that cell, and to move it there along the highest of those modes, up to three (only the highest of a degenerate set), allowing for a small change in their shape. All keep that one lattice. Each method's own would change its values. There is no dispersion term, spin–orbit coupling, temperature or zero-point expansion of the lattice.", "lab_check": "For modes of heavier atoms, r²SCAN passed a check against 45 measured lines in semiconductors, with none in an oxide. It found no mode for one. Its harmonic values of the rest were 2.0% off on average and 9% at worst, and its changes between defects in one host were 8% off, with the right sign in 269 of the 270 that were over 3%. HSE06 was about 2% off, and PBEsol and RPBE 3 to 4% too low. Over both H and heavier atoms, 45 isotope shifts were 4.6% off. Most of the measured lines were read in abstracts, reviews and tables, and no mode in a gap of the host's bands was among them.", "known_error": "In 95 defects in oxides, nitrides and other crystals with wide gaps, a cell of about twice this size changed local modes by 0.5% on average and 2.6% at most, but for one that relaxed otherwise. A 2×2×2 k-mesh changed those of about 120 defects by 0.2% on average and 3% at most. Harder PAW files at 950 eV changed 115 defects' modes by 0.5% on average and 7% at most. Moving every atom changed three defects' by at most 0.2%. A mode near a band's edge can count as local in one cell and not in another, and one can be missed if it's weakly localised, above all in a gap, or if it lies mostly on a displaced neighbour. Under 1,000 cm⁻¹ HSE06's values, which come from its forces, are now and then rough. ", "definitions": "A local mode here lies outside the perfect crystal's phonon bands (over 1% above their top, or in a gap and 2.5% clear of them), and has at least 30% of its kinetic energy on the light atoms and their neighbours. The defect's other atoms may have modes of their own, which are given apart, and only where they were calculated and lie over 2% above the bands. The point group is that of the atoms within about 3 Å of the defect, to 0.05 Å. Modes that it makes degenerate are given as one, at their mean, since the cell's shape and its k-points can split them, and can lower the point group too. Wavenumbers are harmonic unless they're called anharmonic, and are for each element's commonest isotope. Whether a mode shows in infrared absorption or Raman scattering isn't calculated. A light atom's force constants and own wavenumbers are with every other atom held, along its three principal axes, and aren't lines of a spectrum. Its quartiles are those of the wavenumbers among which its kinetic energy along that axis is shared once all atoms move. Inside the host's bands these are rough, since they rest mostly on the perfect crystal's force constants, and are no sharp lines. A small v is a vacancy.", "structure_in_r²SCAN": {"shape": "One Al lies 0.99 Å from a 7-fold site of Hf, with 5 O at 1.79 to 2.33 Å, 1 N at 1.95 Å and 2 Hf at 2.91 Å. One N lies between the sites, with 2 O at 1.34 to 1.36 Å and 1 Al at 1.95 Å. A 3-fold site of O is empty, 2.84 Å from the Al and 1.83 Å from the N. Those two atoms are 1.95 Å apart.", "point_group": "C1", "atoms_Å": {"Al#1": "0.000 0.000 0.000", "N#2": "0.628 1.831 0.264", "O#3": "1.770 2.040 -0.405", "O#4": "0.774 2.083 1.592", "O#5": "-1.229 -0.078 1.306", "O#6": "1.246 -0.438 -1.248", "O#7": "-1.403 -0.025 -1.219", "O#8": "1.322 -0.458 1.273", "Hf#9": "-0.180 -1.380 -2.553", "Hf#10": "-2.550 -1.399 0.075"}, "largest_force_left_eV/Å": 0.008}, "electrons_in_r²SCAN": {"net_spin_μB": 1, "moments_in_the_atoms'_spheres_μB": {"N#2": 0.46, "O#3": 0.19, "O#4": 0.11}, "least_gap_within_one_spin_at_the_k_point_eV": 2.4, "energies_of_other_net_spins_above_it_unrelaxed_eV": {"3 μB": 4.88}}, "top_of_the_host's_phonon_bands_in_r²SCAN": "786 cm⁻¹, from the force constants of a perfect cell of 144 sites. Those lack the long-range field of the longest longitudinal optical waves, which may lie higher, or in a gap. Without that field a gap among the optical bands can also close, and a mode in it then isn't listed.", "local_modes": [{"r²SCAN_wavenumber_cm⁻¹": 1163, "degeneracy": 1, "lies": "48% above the host's phonon bands", "shares_of_its_kinetic_energy": {"N#2": 0.58, "O#3": 0.27, "O#4": 0.13}, "moves_for_a_longest_of_1": {"Al#1": "0.02 0.08 0.01", "N#2": "-0.86 -0.45 -0.25", "O#3": "0.58 0.21 -0.16", "O#4": "0.17 0.12 0.39"}, "changes_of_bonds_with_those_moves": {"N#2–O#3": 1.29, "N#2–O#4": 0.85, "Al#1–N#2": -0.81}, "isotopes_in_r²SCAN": [{"change": "¹⁵N in place of ¹⁴N at N#2", "wavenumber_cm⁻¹": 1140, "shift_cm⁻¹": -22.7}, {"change": "¹⁸O in place of ¹⁶O at O#3", "wavenumber_cm⁻¹": 1146, "shift_cm⁻¹": -17.2}], "by_method_cm⁻¹": {"r²SCAN": 1163, "HSE06": 1243, "PBEsol": 1141, "RPBE": 1117}, "methods'_range_as_%_of_their_mean": 10.8}, {"r²SCAN_wavenumber_cm⁻¹": 937, "degeneracy": 1, "lies": "19% above the host's phonon bands", "motion": "N#2 moves to and fro between O#3 and O#4, lengthening one distance as it shortens the other: an asymmetric stretch.", "shares_of_its_kinetic_energy": {"N#2": 0.59, "O#4": 0.21, "O#3": 0.14}, "moves_for_a_longest_of_1": {"Al#1": "0.04 0.02 -0.06", "N#2": "0.31 -0.11 -0.94", "O#3": "-0.35 -0.07 0.27", "O#4": "0.07 0.16 0.54", "O#6": "-0.05 -0.03 0.03", "O#8": "-0.01 0.02 0.05"}, "changes_of_bonds_with_those_moves": {"N#2–O#3": -1.16, "N#2–O#4": 1.47, "Al#1–N#2": -0.16, "Al#1–O#5": 0.11, "Al#1–O#6": -0.1}, "isotopes_in_r²SCAN": [{"change": "¹⁵N in place of ¹⁴N at N#2", "wavenumber_cm⁻¹": 919, "shift_cm⁻¹": -18.6}], "by_method_cm⁻¹": {"r²SCAN": 937, "HSE06": 1047, "PBEsol": 949, "RPBE": 908}, "methods'_range_as_%_of_their_mean": 14.5}], "light_atoms_in_r²SCAN": [{"atom": "N#2", "neighbours_Å": {"O#3": 1.34, "O#4": 1.359, "Al#1": 1.953}, "principal_axes": [{"axis": "0.83 0.48 0.28", "force_constant_eV/Å²": 45.6, "own_wavenumber_cm⁻¹": 941, "quartiles_cm⁻¹": [530, 1160, 1160]}, {"axis": "-0.36 0.08 0.93", "force_constant_eV/Å²": 29.3, "own_wavenumber_cm⁻¹": 754, "quartiles_cm⁻¹": [280, 940, 940]}, {"axis": "0.42 -0.87 0.24", "force_constant_eV/Å²": 9.06, "own_wavenumber_cm⁻¹": 419, "quartiles_cm⁻¹": [310, 430, 500]}]}, {"atom": "Al#1", "neighbours_Å": {"O#5": 1.795, "O#6": 1.817, "O#7": 1.859, "O#8": 1.892, "N#2": 1.953, "Hf#9": 2.908, "Hf#10": 2.909}, "principal_axes": [{"axis": "-0.70 -0.03 0.72", "force_constant_eV/Å²": 31.9, "own_wavenumber_cm⁻¹": 567, "quartiles_cm⁻¹": [370, 520, 710]}, {"axis": "-0.69 -0.22 -0.69", "force_constant_eV/Å²": 22.5, "own_wavenumber_cm⁻¹": 476, "quartiles_cm⁻¹": [380, 440, 530]}, {"axis": "-0.18 0.97 -0.13", "force_constant_eV/Å²": 13.8, "own_wavenumber_cm⁻¹": 374, "quartiles_cm⁻¹": [180, 320, 450]}]}], "bonds_by_method_Å": {"mean from N#2 to O#3 and O#4": {"r²SCAN": 1.35, "HSE06": 1.331, "PBEsol": 1.348, "RPBE": 1.36}, "mean from Al#1 to O#5, O#6 and O#7": {"r²SCAN": 1.824, "HSE06": 1.824, "PBEsol": 1.834, "RPBE": 1.829}}, "host_crystal": {"primitive_cell_Å": ["0.0000 5.0301 0.0000", "0.0000 0.0000 5.0588", "5.2461 0.0000 0.0000"], "supercell_matrices": {"96 sites": [[0, 0, 2], [1, 2, 0], [-2, 0, 1]]}}, "run_times": ["r²SCAN relaxation, force constants and local modes, in VASP, in the small cell (96 atoms): 10,896 s on 32 vCPUs (AMD EPYC).", "HSE06 relaxation and displacements, in VASP, in the small cell (96 atoms): 18,742 s on 32 vCPUs (AMD EPYC).", "PBEsol relaxation and displacements, in VASP, in the small cell (96 atoms): 1,105 s on 32 vCPUs (Intel Xeon).", "RPBE relaxation and displacements, in VASP, in the small cell (96 atoms): 2,386 s on 32 vCPUs (AMD EPYC).", "r²SCAN single point at another spin, in VASP, in the small cell (96 atoms): 297 s on 32 vCPUs (AMD EPYC)."]}